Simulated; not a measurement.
{"material": "Pnnm FeP₂(101) on Pnma CaZrO₃(010)", "family": "junctions of semiconductors and insulators", "design": {"substrate": "CaZrO3", "film": "FeP2", "fit": 1}, "method": "One abrupt interface between two stoichiometric slabs in vacuum, at 0 K, with the film strained to the substrate. Indices are on the axes of each space group's standard setting. Each crystal was relaxed beforehand in r²SCAN+rVV10 in VASP. The learned potential PET-MAD ranked its faces and endings, and with D3 chose the arrangement, and but for magnetic metals and some other magnets set the film's thinning and inner displacements and each slab's far face, which DFT holds as they are. r²SCAN+rVV10 in our DFT code (PAW, 480 eV, dipole correction) relaxed up to 6 Å on each side of the interface, and the same atoms of each slab alone, for up to three pairs of endings. The values are those of the pair with the highest work of separation less the cost of its two cuts, which is the potential's less what the bare slabs gain in DFT. Band edges are those of the unstrained bulk crystals in HSE06, plus any spin–orbit shift from r²SCAN in VASP, lined up by the atoms' potentials in each slab's middle, and followed to the interface along any field there.", "check_against_measurements": {"summary": "The valence offsets were compared with published measurements on 103 pairs, whatever face was measured, and the conduction offsets on 40, many of them derived from measured gaps. They were 0.91 and 0.93 eV off (root mean square). Half of the valence offsets were within 0.38 eV, but 19 missed by over 1 eV, and the worst by 3.9 eV. Sorted afterwards, those with a face that is said to be made neutral by a partly filled plane, or with a warning of a field, did no better than predicting no change, and those with a gap of over 6 eV were about 1.2 eV off. The work and the dipole are unchecked. About a fifth of the library was added after this comparison: most of its magnets, ordered alloys and semimetals, every crystal of over 24 atoms, and those with Pr, Nd or a noble gas.", "properties": {"valence offset": {"bar": "missed, with a mean error in a change of 0.92 eV, against a bar of 0.35 and 1.76 for predicting no change", "least_change_taken_as_resolved": "0.95 eV"}, "conduction offset": {"bar": "missed, with a mean error in a change of 0.70 eV, against a bar of 0.35 and 1.42 for predicting no change", "least_change_taken_as_resolved": "0.95 eV"}}}, "warnings": ["Nothing tests how far the two crystals would react in time, or whether this interface could be grown. Other faces, endings or oxygen contents can give very different values."], "caution": "Some of these results are doubtful; see the notes after them.", "substrate": {"formula": "CaZrO3", "space_group": "Pnma", "lattice_lengths_A": [5.766, 7.999, 5.572], "face": "(010)", "cells_in_the_ending": 1, "outer_planes_before_relaxing": "O₂, Zr₂ at 0.5 Å, O₂ at 0.9 Å, Ca₂O₂ at 2.5 Å", "on_the_relaxed_bare_face": "each element's outermost atom lies at a depth of 0.0 Å for O, 0.4 Å for Zr and 2.2 Å for Ca", "hse06_gap_eV": 5.63, "r2scan_rvv10_gap_without_spin_orbit_coupling_eV": 4.57, "spin_orbit_coupling_included": true, "bare_ionisation_energy_eV": 7.04, "bare_electron_affinity_eV": 1.41}, "film": {"formula": "FeP2", "space_group": "Pnnm", "lattice_lengths_A": [4.918, 5.621, 2.711], "face": "(101)", "cells_in_the_ending": 1, "outer_planes_before_relaxing": "P₂, Fe₂ at 0.4 Å, P₂ at 0.8 Å, P₂ at 2.4 Å", "on_the_relaxed_bare_face": "each element's outermost atom lies at a depth of 0.0 Å for P and 0.3 Å for Fe", "note": "The lattice lengths are the unstrained crystal's, and the bare levels the strained film's.", "hse06_gap_eV": 1.61, "r2scan_rvv10_gap_without_spin_orbit_coupling_eV": 0.68, "spin_orbit_coupling_included": false, "bare_ionisation_energy_eV": 5.79, "bare_electron_affinity_eV": 4.18}, "fit": "1 cell of FeP₂(101) on 1 of CaZrO₃(010), with [10-1] along [001], in 32.1 Å² and 110 atoms; the film is strained by +2.6% and −0.8% in the plane and −0.2% along its normal", "values": {"valence_offset_eV": 2.69, "conduction_offset_eV": -1.33, "work_of_separation_J_per_m2": 1.71, "shortest_distance_across_A": 1.7, "interface_dipole_eV": 1.44, "alignment": "straddling (type I), with the lower conduction edge in FeP₂ and the higher valence edge in FeP₂"}, "standard_errors": {}, "definitions": {"valence_offset_eV": "The film's valence edge less the substrate's.", "conduction_offset_eV": "The film's conduction edge less the substrate's.", "work_of_separation_J_per_m2": "The energy to part the interface into two relaxed slabs, with the film still strained.", "shortest_distance_across_A": "The shortest distance between an atom of the substrate and one of the film.", "interface_dipole_eV": "How far joining raises the film's levels against the substrate's, from where a common vacuum level puts them."}, "search": ["the learned potential PET-MAD, with D3's dispersion, relaxed 32 placings of 2 pairs of endings, and has a work of separation of 1.78 J/m² for this one", "CaZrO₃ ends, before relaxing and in one cell of its face, in O₂, Zr₂ at 0.5 Å, O₂ at 0.9 Å, Ca₂O₂ at 2.5 Å", "FeP₂ ends, before relaxing and in one cell of its face, in P₂, Fe₂ at 0.4 Å, P₂ at 0.8 Å, P₂ at 2.4 Å"], "other_endings": ["in the same DFT with CaZrO₃ ending in Ca₂O₂, O₂ at 1.5 Å, Zr₂ at 2.0 Å, O₂ at 2.5 Å, which ranks 0.40 J/m² behind: valence offset +3.57 eV, conduction offset −0.45 eV, dipole +3.51 eV and work of separation 1.32 J/m², with a bare ionisation energy of 5.85 eV for CaZrO₃ and P–O nearest across (its joined cell's furthest atom, of P, moved 0.32 Å; less sure, for next to no gap in the joined cell and states deep in a bare slab's gap)"], "bonding": "shortest distance across 1.70 Å (P–O, the film's atom first); contacts within 1.17 times their covalent radii and 0.7 Å of both atoms' shortest: P–O 3.1 per nm² at 1.70 Å, Fe–O 3.1 per nm² at 2.09 Å, P–Zr 6.2 per nm² at 2.66–2.84 Å, Fe–Zr 6.2 per nm² at 3.21–3.35 Å", "structure": {"cell_A": [[5.572, 0.0, 0.0], [0.0, 5.766, 0.0], [0.0, 0.0, 56.0]], "symbols": "Ca Ca O O O O Zr Zr O O Ca Ca O O O O Zr Zr O O Ca Ca O O O O Zr Zr O O Ca Ca O O O O Zr Zr O O Ca Ca O O O O Zr Zr O O P P Fe Fe P P P P Fe Fe P P P P Fe Fe P P P P Fe Fe P P P P Fe Fe P P P P Fe Fe P P P P Fe Fe P P P P Fe Fe P P P P Fe Fe P P P P Fe Fe P P", "substrate_atoms": 50, "positions_from_the_learned_potential_A": [[2.93, 0.35, 7.26], [5.43, 3.23, 7.26], [3.32, 2.58, 7.08], [5.04, 5.46, 7.08], [1.05, 1.76, 8.6], [1.74, 4.64, 8.6], [0.02, 0.01, 9.01], [2.77, 2.89, 9.01], [4.54, 3.95, 9.43], [3.82, 1.06, 9.44], [2.84, 5.46, 11.06], [5.51, 2.58, 11.06], [2.19, 3.13, 11.06], [0.6, 0.25, 11.06], [3.88, 1.15, 12.59], [4.48, 4.03, 12.59], [2.79, 2.88, 13.04], [0.0, 0.0, 13.04], [1.69, 4.61, 13.49], [1.1, 1.73, 13.49], [2.71, 0.3, 15.04], [0.08, 3.18, 15.04], [3.38, 2.64, 15.04], [4.97, 5.53, 15.04], [1.1, 1.73, 16.58], [1.69, 4.61, 16.58], [0.0, 0.0, 17.04], [2.79, 2.88, 17.04], [4.48, 4.03, 17.49], [3.88, 1.15, 17.49], [2.86, 5.46, 19.04], [5.5, 2.58, 19.04], [2.19, 3.12, 19.04], [0.6, 0.24, 19.04], [3.88, 1.14, 20.59], [4.48, 4.03, 20.6], [2.78, 2.87, 21.02], [0.02, 5.76, 21.03], [1.71, 4.63, 21.46], [1.07, 1.75, 21.45], [2.76, 0.27, 23.03], [0.05, 3.18, 23.02], [3.37, 2.64, 23.02], [5.0, 5.51, 23.06], [1.19, 1.6, 24.4], [1.64, 4.5, 24.43], [0.06, 0.07, 25.02], [2.72, 2.88, 24.96], [4.59, 3.88, 25.28], [3.9, 1.08, 25.28], [0.97, 0.58, 48.92], [3.76, 5.08, 48.92], [1.76, 4.33, 48.58], [4.54, 1.32, 48.58], [2.5, 2.17, 48.45], [5.28, 3.49, 48.45], [5.25, 0.64, 46.69], [2.47, 5.01, 46.68], [0.39, 4.26, 46.29], [3.18, 1.39, 46.29], [1.14, 2.15, 45.91], [3.92, 3.49, 45.91], [3.96, 0.63, 44.35], [1.17, 5.01, 44.35], [4.68, 4.27, 43.95], [1.9, 1.38, 43.95], [5.41, 2.13, 43.55], [2.62, 3.51, 43.55], [2.66, 0.63, 41.98], [5.45, 5.01, 41.98], [3.38, 4.27, 41.58], [0.6, 1.38, 41.58], [4.11, 2.13, 41.18], [1.32, 3.51, 41.18], [1.36, 0.63, 39.61], [4.15, 5.01, 39.62], [2.08, 4.27, 39.21], [4.87, 1.38, 39.21], [2.81, 2.13, 38.81], [0.02, 3.51, 38.81], [0.07, 0.63, 37.25], [2.85, 5.01, 37.25], [0.78, 4.27, 36.85], [3.57, 1.38, 36.84], [1.51, 2.13, 36.44], [4.29, 3.51, 36.44], [4.34, 0.63, 34.88], [1.55, 5.01, 34.88], [5.06, 4.27, 34.48], [2.28, 1.38, 34.48], [0.21, 2.13, 34.08], [3.0, 3.51, 34.07], [3.04, 0.63, 32.51], [0.25, 5.01, 32.51], [3.76, 4.27, 32.11], [0.98, 1.38, 32.11], [4.5, 2.13, 31.72], [1.71, 3.52, 31.71], [1.76, 0.62, 30.18], [4.55, 5.04, 30.16], [2.52, 4.28, 29.76], [5.26, 1.37, 29.76], [3.22, 2.12, 29.33], [0.43, 3.53, 29.42], [0.45, 0.56, 27.76], [3.22, 5.01, 27.7], [1.19, 4.21, 27.53], [4.01, 1.38, 27.26], [1.92, 2.15, 27.42], [4.78, 3.51, 26.95]], "relaxed_positions_A": [[2.93, 0.35, 7.26], [5.43, 3.23, 7.26], [3.32, 2.58, 7.08], [5.04, 5.46, 7.08], [1.05, 1.76, 8.6], [1.74, 4.64, 8.6], [0.02, 0.01, 9.01], [2.77, 2.89, 9.01], [4.54, 3.95, 9.43], [3.82, 1.06, 9.44], [2.84, 5.46, 11.06], [5.51, 2.58, 11.06], [2.19, 3.13, 11.06], [0.6, 0.25, 11.06], [3.88, 1.15, 12.59], [4.48, 4.03, 12.59], [2.79, 2.88, 13.04], [0.0, 0.0, 13.04], [1.69, 4.61, 13.49], [1.1, 1.73, 13.49], [2.71, 0.3, 15.04], [0.08, 3.18, 15.04], [3.38, 2.64, 15.04], [4.97, 5.53, 15.04], [1.1, 1.73, 16.58], [1.69, 4.61, 16.58], [0.0, 0.0, 17.04], [2.79, 2.88, 17.04], [4.48, 4.03, 17.49], [3.88, 1.15, 17.49], [2.86, 5.46, 19.04], [5.5, 2.58, 19.04], [2.19, 3.12, 19.04], [0.6, 0.24, 19.04], [3.88, 1.14, 20.58], [4.48, 4.03, 20.59], [2.78, 2.87, 21.02], [0.01, 5.76, 21.03], [1.7, 4.62, 21.46], [1.08, 1.75, 21.46], [2.74, 0.26, 23.04], [0.07, 3.19, 23.02], [3.4, 2.64, 23.01], [4.99, 5.51, 23.07], [1.19, 1.6, 24.39], [1.63, 4.49, 24.46], [0.04, 0.08, 25.03], [2.74, 2.86, 24.95], [4.58, 3.9, 25.34], [3.89, 1.09, 25.29], [1.02, 0.6, 49.02], [3.81, 5.1, 49.01], [1.8, 4.35, 48.67], [4.59, 1.35, 48.68], [2.54, 2.19, 48.54], [5.32, 3.51, 48.54], [5.3, 0.66, 46.78], [2.51, 5.03, 46.78], [0.43, 4.28, 46.38], [3.22, 1.41, 46.38], [1.18, 2.17, 46.0], [3.97, 3.51, 46.0], [4.0, 0.65, 44.45], [1.21, 5.04, 44.45], [4.72, 4.29, 44.05], [1.94, 1.4, 44.04], [5.45, 2.15, 43.64], [2.66, 3.53, 43.64], [2.71, 0.65, 42.08], [5.49, 5.04, 42.08], [3.42, 4.29, 41.68], [0.64, 1.4, 41.68], [4.15, 2.15, 41.27], [1.36, 3.53, 41.27], [1.41, 0.65, 39.71], [4.19, 5.04, 39.71], [2.13, 4.29, 39.31], [4.92, 1.4, 39.31], [2.85, 2.15, 38.91], [0.06, 3.53, 38.91], [0.11, 0.65, 37.34], [2.89, 5.04, 37.34], [0.83, 4.29, 36.94], [3.62, 1.4, 36.94], [1.56, 2.15, 36.54], [4.34, 3.53, 36.54], [4.38, 0.65, 34.97], [1.59, 5.04, 34.97], [5.1, 4.29, 34.57], [2.32, 1.4, 34.57], [0.26, 2.15, 34.17], [3.04, 3.53, 34.17], [3.08, 0.65, 32.6], [0.3, 5.04, 32.6], [3.8, 4.29, 32.2], [1.02, 1.4, 32.2], [4.53, 2.16, 31.8], [1.75, 3.53, 31.79], [1.76, 0.65, 30.23], [4.55, 5.07, 30.24], [2.52, 4.31, 29.82], [5.26, 1.4, 29.82], [3.22, 2.17, 29.39], [0.42, 3.55, 29.48], [0.41, 0.59, 27.8], [3.19, 5.04, 27.76], [1.15, 4.23, 27.57], [3.96, 1.42, 27.36], [1.86, 2.21, 27.37], [4.72, 3.53, 26.99]], "largest_force_eV_per_A": 0.079}, "notes_on_the_results": {"warnings": ["The slab of FeP₂ carries a field, by which its levels are put 0.12 eV lower at the interface than in its middle. The values are less sure for that.", "Alone, the slab of FeP₂ has states deep in its gap, as a face that isn't fully reconstructed does. Its bare levels, the dipole and the work may therefore be far from a real surface's, and so may the line-up where the crystals hardly bond.", "The joined cell has next to no gap in r²SCAN, so the offsets depend on how the states there are filled."]}, "run_times": ["structure search with the learned potential PET-MAD and D3 (110 atoms): 304 s on 16 vCPUs (AMD EPYC).", "r²SCAN+rVV10 potentials and edges of a bulk crystal in our DFT code, 2 runs (6 to 20 atoms): 6 to 7 s each on 16 vCPUs (AMD EPYC).", "HSE06 band edges of a bulk crystal in our DFT code (20 atoms): 22 s on 60 vCPUs (AMD EPYC).", "HSE06 band edges of a bulk crystal in our DFT code (6 atoms): 6 s on 16 vCPUs (AMD EPYC).", "r²SCAN+rVV10 relaxation of a slab in our DFT code, 5 runs (50 to 110 atoms): 57 to 678 s each on 16 vCPUs (AMD EPYC, Intel Xeon).", "r²SCAN+rVV10 single point of a slab in our DFT code, 5 runs (50 to 110 atoms): 29 to 208 s each on 16 vCPUs (Intel Xeon)."]}